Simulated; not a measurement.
{"property": "segregation of a dopant, solute or vacancy to a planar fault", "host": "GaN", "host_structure": "wurtzite", "fault": "inversion domain boundary of the type IDB* on (1 0 -1 0)", "guest": "As on a site of Ga, neutral", "series": ["Guests on sites of Ga at the inversion domain boundary of the type IDB* on (1 0 -1 0) in wurtzite GaN"], "definition": "A segregation energy is that of the cell with the guest at a site, less that with it at the reference, 7.4 Å from the fault's middle. A negative one means that the fault binds the guest. The two elements change places across the boundary, and one side is shifted by c/2, so that as built no like atoms bond. The record is for this charge alone, which needn't be the stable one.", "method": "r²SCAN, with plane waves and PAW, in a fixed periodic cell of 720 sites, in which the faults lie 17 Å apart and the guest 15.6 Å from its images. The learned potential PET-MAD, which knows no charge, relaxed 24 starts, with the guest or its neighbours pushed off each site. r²SCAN relaxed every atom, from each ideal site, and from six pushes of the guest or a neighbour, shaken and without symmetry. The plane waves faded out smoothly about a cutoff of 510 eV, with Gaussian smearing of 0.01 eV, and energies are taken to zero width. The k-mesh was 2×2×1, shifted off Γ. The DFT code's search for lower electronic states ran on each final structure, and included magnetic ones. PBEsol repeated the main sites as single points on r²SCAN's structures, at 480 eV. The structures were scaled by 1.000 for PBEsol, which brings the pure host to that functional's own volume. There is no spin–orbit coupling, and no vibration or temperature. Neighbours are listed out to 2.37 Å, or to 1.22 times the nearest one's distance if that is more. Each site was also relaxed with each of its four neighbours pushed away in turn.", "known_errors": "No segregation energy has been checked against a measurement. Wider or longer cells moved ten guests' energies by 0.003 eV (3%) on average, and at most by 0.019. A search with about three times the starts, and harder shakes, changed one of 32 cases drawn at random by over 0.01 eV: an interstitial H, by 0.08. None of those guests had a lone pair.", "doubts": ["Some of these results are doubtful; see the notes after them."], "segregation_energy_on_the_site_nearest_the_fault's_middle_eV": {"r2SCAN": -0.365, "PBEsol": -0.376}, "sites": [{"height_ang": -0.98, "segregation_energy_eV": {"r2SCAN": -0.365, "PBEsol": -0.376}, "r2SCAN": {"without_the_guest": {"neighbours_ang": "2 N at 1.928, 1 N at 1.948, 1 N at 1.982", "bader_charge_e": 1.67}, "neighbours_ang": "2 N at 1.912, 1 N at 1.951", "move_off_the_site_ang": 0.21, "bader_charge_e": 1.32, "gap_on_a_mesh_that_misses_the_band_edges_eV": 2.07}}, {"height_ang": -1.85, "segregation_energy_eV": {"r2SCAN": 0.069, "PBEsol": 0.066}, "r2SCAN": {"without_the_guest": {"neighbours_ang": "2 N at 1.925, 1 N at 1.945, 1 N at 1.955", "bader_charge_e": 1.68}, "neighbours_ang": "2 N at 1.914, 1 N at 1.949", "move_off_the_site_ang": 0.04, "bader_charge_e": 1.37, "gap_on_a_mesh_that_misses_the_band_edges_eV": 1.6}}, {"height_ang": -3.71, "r2SCAN": {"without_the_guest": {"neighbours_ang": "2 N at 1.944, 2 N at 1.952", "bader_charge_e": 1.67}, "neighbours_ang": "3 N at 1.949", "move_off_the_site_ang": 0.04, "bader_charge_e": 1.34, "gap_on_a_mesh_that_misses_the_band_edges_eV": 1.46}}, {"height_ang": -4.61, "segregation_energy_eV": {"r2SCAN": -0.015}, "r2SCAN": {"without_the_guest": {"neighbours_ang": "3 N at 1.945, 1 N at 1.955", "bader_charge_e": 1.67}, "neighbours_ang": "2 N at 1.933, 1 N at 1.938", "move_off_the_site_ang": 0.02, "bader_charge_e": 1.35, "gap_on_a_mesh_that_misses_the_band_edges_eV": 1.66}}, {"height_ang": -6.46, "segregation_energy_eV": {"r2SCAN": 0.004}, "r2SCAN": {"without_the_guest": {"neighbours_ang": "3 N at 1.946, 1 N at 1.953", "bader_charge_e": 1.67}, "neighbours_ang": "3 N at 1.935", "move_off_the_site_ang": 0.02, "bader_charge_e": 1.35, "gap_on_a_mesh_that_misses_the_band_edges_eV": 1.68}}, {"height_ang": -7.37, "role": "the reference", "stands_at_eV": 0.0, "r2SCAN": {"without_the_guest": {"neighbours_ang": "3 N at 1.945, 1 N at 1.954", "bader_charge_e": 1.67}, "neighbours_ang": "3 N at 1.935", "move_off_the_site_ang": 0.02, "bader_charge_e": 1.35, "gap_on_a_mesh_that_misses_the_band_edges_eV": 1.67}}], "relaxation_volume_at_the_reference_from_the_cell's_pressure_r2SCAN_ang3": 6.2, "clean_fault_r2SCAN": {"energy_mJ_per_m2": 323, "expansion_along_the_normal_ang": 0.044, "volume_for_each_site_ang3": 11.41}, "perfect_crystal_r2SCAN": {"space_group": "P6_3mc (186)", "unstrained_cell_to_which_the_indices_refer": {"a_ang": 3.184, "b_ang": 3.184, "c_ang": 5.184, "alpha": 90.0, "beta": 90.0, "gamma": 120.0}, "bulk_modulus_at_fixed_shape_and_sites_GPa": 197, "unstrained_gap_eV": 2.37}, "structures_r2SCAN": {"about": "The atoms are those nearest the guest, in Å from it, with z along the fault's normal.", "cell_ang": [[0.0, 15.553, 0.0], [-15.918, 0.0, 0.0], [0.0, 0.0, 33.174]], "at_a_height_of_-0.98_ang": ["As 0.000 0.000 0.000", "N -1.567 0.853 -0.688", "N 1.567 0.853 -0.688", "N 0.000 0.135 1.947", "N 0.000 -2.718 0.389", "Ga 0.000 -1.925 2.101", "Ga -1.590 0.096 -2.555", "Ga 1.591 0.096 -2.555", "Ga -1.593 -2.590 -0.673", "Ga 1.594 -2.590 -0.673", "Ga 3.181 0.122 0.182", "Ga -3.181 0.122 0.182", "Ga -1.591 2.792 -0.696", "Ga 1.591 2.792 -0.696", "N 0.000 3.383 0.181", "Ga -1.587 0.800 2.958", "Ga 1.587 0.800 2.958", "N -1.582 -1.850 -2.501", "N 1.582 -1.850 -2.501", "N 0.000 0.748 -3.452"], "at_the_reference": ["As 0.000 0.000 0.000", "N 1.545 0.752 0.890", "N -1.544 0.753 0.890", "N 0.000 0.753 -1.784", "N 0.000 -2.736 -0.002", "Ga 1.595 0.023 -2.746", "Ga -1.595 0.023 -2.746", "Ga 3.177 0.024 -0.008", "Ga -3.177 0.024 -0.008", "Ga 1.582 0.025 2.756", "Ga -1.581 0.025 2.756", "Ga 1.623 -2.675 0.934", "Ga -1.622 -2.675 0.934", "Ga 0.000 -2.674 -1.875", "Ga 1.589 2.708 0.915", "Ga -1.589 2.709 0.915", "Ga 0.000 2.709 -1.837", "N 0.000 3.322 -0.001"]}, "notes_on_the_results": {"doubts": ["HSE06 gave no result, as its run crashed, or ran out of time or memory.", "The guest or a neighbour lies off its site at the reference, and that form feels its images."]}, "run_times": ["r²SCAN relaxation of the perfect crystal, in the DFT code (4 atoms): 12 s on 8 vCPUs (AMD EPYC).", "a search of a boundary's structures on the learned potential PET-MAD (48 atoms): 48 s on 16 vCPUs (AMD EPYC).", "r²SCAN relaxation of a fault, with single points of it and of the perfect crystal, in the DFT code (48 atoms): 442 s on 16 vCPUs (AMD EPYC).", "a search of a guest's sites and forms on the learned potential PET-MAD (720 atoms): 279 s on 32 vCPUs (Intel Xeon).", "r²SCAN runs of the wide cell without a guest, in the DFT code, 2 runs (720 atoms): 9 to 48 s each on one H100.", "r²SCAN relaxation and single point of a guest at one site, in the DFT code, 66 runs (720 atoms): 98 to 217 s each on one H100.", "PBEsol search for the perfect crystal's volume, in the DFT code (4 atoms): 4 s on 8 vCPUs (AMD EPYC).", "PBEsol single points on r²SCAN's structures, in the DFT code, 3 runs (720 atoms): 34 to 54 s each on one H100."]}